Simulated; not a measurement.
{"title": "Ordered monolayers of R–PO(OH)₂ (R = dodecyl) on bare Ni(111)", "method": "Plane-wave PAW DFT in VASP 6.6.1, at 0 K with no vibrations. rev-vdW-DF2 relaxed the structures, and r²SCAN+rVV10, optB88-vdW and BEEF-vdW are single points on those. The three vdW-DFs use VASP's recommended PAW datasets at 500 eV, and r²SCAN+rVV10 harder ones at 600 eV. The single points have real-space projectors, a dipole correction and on a metal a finer mesh of k-points than the relaxations. Smearing is Gaussian, of 0.15 eV on a metal and otherwise 0.03, and energies are extrapolated to none. At each density, rigid molecules with extended chains were packed from random starts, the learned potential PET-MAD-S with D3 relaxed and varied the best of those, and DFT relaxed the lowest few. The free molecule is the lowest of up to four conformers, with its chain extended. A second search on the potential began from the lowest arrangements of the heads and their protons that it had found with ethyl tails. The face is a ferromagnet, with collinear spins.", "known_errors": "This kind of calculation missed our marks against measured monolayers, each of which was compared at its measured density, or else at the one with the lowest energy per molecule. For 33 layers the change of work function was off by 0.5 to 0.6 eV (69 to 87%, by the functional), mostly too negative, which is about as poor as guessing one value. Only 8 of those were measured from a clean face, and there rev-vdW-DF2 was off by 0.4 eV (56%). The tilts of 22 were off by 23° (109%), mostly too large. The thicknesses of 13 were off by 18%, and the densities of 18 by 19%, both mostly too small. The energies are unchecked. A second, harder search of 55 random layers found a packing over 0.1 eV lower for 3 of them, by up to 0.3 eV (16%). It moved their changes of work function, which depend strongly on the packing, by about 0.14 eV (12%) on average, and by up to 1.6 eV. Finer k-points moved 16 layers' energies by at most 0.02 eV (0.3% on average). The layer is a perfect crystal with at most three molecules in its cell, on a flat face. So small a cell can space the heads unevenly, which overstates a layer's crowding. A real layer has disordered chains, domains and pinholes, and may rebuild the face, as thiolates do on Cu, Ag and Au by binding adatoms. The search started from the stated form of the head, with acidic protons free to move, so another form may be lower. No barrier to forming the layer, or to its falling apart, was calculated. The energies leave out the entropy that a gas loses on binding, and any solvent, so they don't by themselves say which density forms. ", "face": {"name": "bare Ni(111)", "made": "The slab was cut from the bulk crystal, with 4 atomic layers. The lowest 2 are held at the bulk's places. It keeps the lattice constants of r²SCAN+rVV10, and was relaxed again in each layer's own cell."}, "molecule": {"formula": "C₁₂H₂₇O₃P", "smiles": "OP(=O)(O)CCCCCCCCCCCC", "R": "dodecyl"}, "equation": "R–PO(OH)₂ → RPO₃H* + ½ H₂", "notation": "* marks what is on the face, and a negative energy is downhill from the clean face and the gas. A tilt is from the face's normal, and the thickness runs from the clean face's highest atom to each molecule's highest, both other than H, and is averaged over the cell's molecules. The change of work function is that of the vacuum level over the face, against that under the slab. The change of moment is the whole cell's spin less the clean slab's, and is uncertain by about 0.2 μB, a third of a thiolate's.", "layers": [{"molecules_per_nm²": 4.81, "area_per_molecule_Å²": 20.8, "molecules_in_the_cell": 1, "k_points": "8×10, and 6×7 in r²SCAN+rVV10", "energy_of_the_equation_per_molecule_eV": {"rev-vdW-DF2": -2.4, "r²SCAN+rVV10": -2.79, "optB88-vdW": -2.93, "BEEF-vdW": -1.88}, "energy_per_area_in_rev-vdW-DF2_eV_per_nm²": -11.5, "change_of_work_function_eV": {"rev-vdW-DF2": -1.3, "r²SCAN+rVV10": -1.18, "optB88-vdW": -1.25, "BEEF-vdW": -1.11}, "change_of_moment_per_molecule_μB": {"rev-vdW-DF2": 0.2, "r²SCAN+rVV10": 0.0, "optB88-vdW": 0.2, "BEEF-vdW": 0.2}, "work_function_of_the_clean_slab_eV": {"rev-vdW-DF2": 5.36, "r²SCAN+rVV10": 5.02, "optB88-vdW": 5.39, "BEEF-vdW": 5.28}, "tilt_of_each_tail_degrees": [20], "thickness_Å": 17.5, "gauche_bonds_within_the_cell's_tails": 0, "each_molecule's_bonds_to_the_face_Å": ["O–Ni 1.94, O–Ni 2.00"], "packings_relaxed_with_the_potential": 239, "DFT's_other_packings_above_it_eV_per_molecule": [0.12, 0.12, 0.12]}, {"molecules_per_nm²": 3.85, "area_per_molecule_Å²": 26.0, "molecules_in_the_cell": 1, "k_points": "7×10, and 5×8 in r²SCAN+rVV10", "energy_of_the_equation_per_molecule_eV": {"rev-vdW-DF2": -2.31, "r²SCAN+rVV10": -2.74, "optB88-vdW": -2.85, "BEEF-vdW": -1.64}, "energy_per_area_in_rev-vdW-DF2_eV_per_nm²": -8.9, "change_of_work_function_eV": {"rev-vdW-DF2": -1.15, "r²SCAN+rVV10": -1.07, "optB88-vdW": -1.1, "BEEF-vdW": -0.98}, "change_of_moment_per_molecule_μB": {"rev-vdW-DF2": 0.2, "r²SCAN+rVV10": 0.2, "optB88-vdW": 0.2, "BEEF-vdW": 0.2}, "work_function_of_the_clean_slab_eV": {"rev-vdW-DF2": 5.37, "r²SCAN+rVV10": 5.0, "optB88-vdW": 5.39, "BEEF-vdW": 5.28}, "tilt_of_each_tail_degrees": [47], "thickness_Å": 13.4, "gauche_bonds_within_the_cell's_tails": 0, "each_molecule's_bonds_to_the_face_Å": ["O–Ni 1.96, O–Ni 1.97"], "packings_relaxed_with_the_potential": 240, "DFT's_other_packings_above_it_eV_per_molecule": [0.04, 0.04]}, {"molecules_per_nm²": 3.21, "area_per_molecule_Å²": 31.2, "molecules_in_the_cell": 1, "k_points": "6×10, and 4×7 in r²SCAN+rVV10", "energy_of_the_equation_per_molecule_eV": {"rev-vdW-DF2": -2.36, "r²SCAN+rVV10": -2.75, "optB88-vdW": -2.89, "BEEF-vdW": -1.79}, "energy_per_area_in_rev-vdW-DF2_eV_per_nm²": -7.6, "change_of_work_function_eV": {"rev-vdW-DF2": -0.96, "r²SCAN+rVV10": -0.91, "optB88-vdW": -0.92, "BEEF-vdW": -0.81}, "change_of_moment_per_molecule_μB": {"rev-vdW-DF2": 0.3, "r²SCAN+rVV10": 0.1, "optB88-vdW": 0.3, "BEEF-vdW": 0.3}, "work_function_of_the_clean_slab_eV": {"rev-vdW-DF2": 5.37, "r²SCAN+rVV10": 5.01, "optB88-vdW": 5.39, "BEEF-vdW": 5.28}, "tilt_of_each_tail_degrees": [56], "thickness_Å": 11.7, "gauche_bonds_within_the_cell's_tails": 0, "each_molecule's_bonds_to_the_face_Å": ["O–Ni 1.95, O–Ni 1.97"], "packings_relaxed_with_the_potential": 239, "DFT's_other_packings_above_it_eV_per_molecule": [0.01, 0.18]}], "between_the_densities": {"molecules_per_nm²_with_the_lowest_energy_per_molecule": {"rev-vdW-DF2": 4.81, "r²SCAN+rVV10": 4.81, "optB88-vdW": 4.81, "BEEF-vdW": 4.81}, "one_density_is_within_0.05_eV_of_the_lowest_in_every_method": true, "energy_of_each_added_molecule_eV": {"from 3.21 to 3.85 per nm²": {"rev-vdW-DF2": -2.1, "r²SCAN+rVV10": -2.7, "optB88-vdW": -2.6, "BEEF-vdW": -0.9}, "from 3.85 to 4.81 per nm²": {"rev-vdW-DF2": -2.8, "r²SCAN+rVV10": -3.0, "optB88-vdW": -3.3, "BEEF-vdW": -2.8}}, "note": "An added molecule's energy is a small difference between two layers, which magnifies their errors several times."}, "structure_of_one_layer": {"molecules_per_nm²": 4.81, "cell_Å": [[-4.901, 0.0, 0.0], [0.0, -4.244, 0.0], [0.0, 0.0, 42.0]], "atoms_Å": ["Ni -2.45 -2.83 1.00 held", "Ni -1.23 -3.54 3.00 held", "Ni -4.89 0.00 5.03", "Ni -3.63 -0.72 7.14", "Ni 0.00 -2.83 1.00 held", "Ni -3.68 -3.54 3.00 held", "Ni -2.46 -0.01 5.01", "Ni -1.22 -0.72 6.96", "Ni -1.23 -0.71 1.00 held", "Ni 0.00 -1.41 3.00 held", "Ni -3.69 -2.12 5.05", "Ni -2.44 -2.83 6.96", "Ni -3.68 -0.71 1.00 held", "Ni -2.45 -1.41 3.00 held", "Ni -1.22 -2.13 5.00", "Ni -4.91 -2.83 7.08", "O -0.44 -3.07 8.96", "P 0.56 -3.78 9.88", "O 1.58 -2.75 10.51", "O 1.38 -4.87 9.13", "C -0.35 -4.48 11.27", "C 0.46 -4.72 12.55", "C -0.41 -5.32 13.66", "C 0.38 -5.61 14.93", "C -0.47 -6.21 16.06", "C 0.33 -6.50 17.33", "C -0.51 -7.10 18.46", "C 0.31 -7.40 19.72", "C -0.52 -7.98 20.86", "C 0.30 -8.29 22.11", "C -0.52 -8.86 23.26", "C 0.32 -9.19 24.49", "H 1.63 -6.13 9.94", "H -1.18 -3.77 11.45", "H -0.82 -5.41 10.89", "H 0.90 -3.77 12.89", "H 1.30 -5.41 12.34", "H -0.88 -6.26 13.30", "H -1.25 -4.63 13.89", "H 0.85 -4.67 15.29", "H 1.22 -6.30 14.70", "H -0.95 -7.14 15.70", "H -1.30 -5.52 16.30", "H 0.81 -5.56 17.68", "H 1.16 -7.19 17.08", "H -0.99 -8.03 18.10", "H -1.34 -6.40 18.71", "H 0.80 -6.47 20.06", "H 1.13 -8.09 19.46", "H -1.02 -8.91 20.51", "H -1.34 -7.28 21.12", "H 0.81 -7.37 22.45", "H 1.11 -9.00 21.85", "H -1.32 -8.14 23.54", "H -1.05 -9.77 22.91", "H -0.29 -9.62 25.30", "H 0.81 -8.29 24.89", "H 1.12 -9.92 24.24"]}, "run_times": ["rev-vdW-DF2 relaxation of a molecule in VASP, with the learned potential PET-MAD-S choosing the steps, 4 runs (43 atoms): 391 to 605 s each on 32 vCPUs (AMD EPYC, Intel Xeon).", "single points of a molecule in VASP, in rev-vdW-DF2, optB88-vdW, BEEF-vdW (43 atoms): 412 s on 32 vCPUs (AMD EPYC).", "single points of a molecule in VASP, in r²SCAN+rVV10 (43 atoms): 683 s on 32 vCPUs (AMD EPYC).", "rev-vdW-DF2 relaxation of a molecule in VASP, with the learned potential PET-MAD-S choosing the steps (2 atoms): 160 s on 8 vCPUs (AMD EPYC).", "single points of a molecule in VASP, in rev-vdW-DF2, optB88-vdW, BEEF-vdW (2 atoms): 206 s on 8 vCPUs (AMD EPYC).", "single points of a molecule in VASP, in r²SCAN+rVV10 (2 atoms): 183 s on 8 vCPUs (AMD EPYC).", "search over packings with the learned potential PET-MAD-S and D3, 18 runs (28 to 66 atoms): 119 to 711 s each on 16 vCPUs (AMD EPYC, Intel Xeon).", "rev-vdW-DF2 relaxation in VASP, with the learned potential PET-MAD-S choosing the steps, 11 runs (58 to 66 atoms): 4,575 to 22,698 s each on 32 vCPUs (AMD EPYC, Intel Xeon).", "rev-vdW-DF2 relaxation in VASP, with the learned potential PET-MAD-S choosing the steps, 8 runs (16 to 24 atoms): 1,328 to 2,509 s each on 16 vCPUs (AMD EPYC, Intel Xeon).", "single points in VASP, in rev-vdW-DF2, optB88-vdW, BEEF-vdW, with spin, 10 runs (16 to 66 atoms): 2,346 to 8,631 s each on 32 vCPUs (AMD EPYC, Intel Xeon).", "single points in VASP, in r²SCAN+rVV10, with spin, 6 runs (16 to 66 atoms): 3,014 to 16,162 s each on 32 vCPUs (AMD EPYC)."]}